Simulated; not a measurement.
{"series": "added HF, on a rearranged form of amorphous Si₃N₄ with NH₂ and NH", "what_changes": "the coverage", "about": "These values are gathered from the members' own records, and the series may have further members that aren't given here. A pair of members is compared in the methods that have both. The methods disagree on it if two put it in opposite orders, each by more than any stated margin, and it's otherwise too close to tell if one is within that margin. Signs are counted likewise. A percentage is null where the mean size is within the margin. Agreement between methods doesn't show that they're right.", "quantities": [{"quantity": "the mean energy of HF(g) → HF(surface, split or whole), in eV", "methods_and_checks": ["r²SCAN+rVV10, on the lowest structures that a search on learned potentials and DFT's relaxations found. A mean or a change counts from the starting surface. RPBE, rev-vdW-DF2 and HSE06 are single points on the r²SCAN+rVV10 structures and lattice, and of those only rev-vdW-DF2 has dispersion. The cell keeps the untreated lattice, so a modified layer can be strained. Energies have no zero-point, thermal or spin–orbit terms, and none is a barrier. These values haven't been checked against measurements. The starting surface is a rearranged form, which a search with nothing added found below the surface as it was first made."], "members": [{"member": "0.9 per nm²", "note": "Back bonds broken in the cell: 1 (1 of them to the starting surface's bridging OH, NHₓ or F). Added atoms that lie beneath a neighbour, other than H on N, O or a halogen: 0. Still whole: 0 of the 1 HF.", "r²SCAN+rVV10": -2.12, "RPBE": -1.4, "rev-vdW-DF2": -1.8, "HSE06": -1.88}, {"member": "1.7 per nm²", "note": "Back bonds broken in the cell: 4 (3 of them to the starting surface's bridging OH, NHₓ or F). Added atoms that lie beneath a neighbour, other than H on N, O or a halogen: 0. Atoms other than H, N, O, S and halogens that lie over 1.2 Å from the starting places that they best match: 1 Si (up to 1.4 Å). Still whole: 0 of the 2 HF. New bonds among the surface's own atoms: 2 Si–N. New bonds to the starting surface's terminal groups aren't counted, though those can take part.", "r²SCAN+rVV10": -2.36, "RPBE": -1.66, "rev-vdW-DF2": -2.08, "HSE06": -2.12}, {"member": "3.4 per nm²", "note": "Back bonds broken in the cell: 5 (5 of them to the starting surface's bridging OH, NHₓ or F). Added atoms that lie beneath a neighbour, other than H on N, O or a halogen: 0. Still whole: 0 of the 4 HF. New bonds among the surface's own atoms: 2 Si–N. Formed, and still on the surface: 2 NH₃.", "r²SCAN+rVV10": -1.96, "RPBE": -1.36, "rev-vdW-DF2": -1.75, "HSE06": -1.67}, {"member": "5.2 per nm²", "note": "Back bonds broken in the cell: 6 (5 of them to the starting surface's bridging OH, NHₓ or F). Added atoms that lie beneath a neighbour, other than H on N, O or a halogen: 0. Atoms other than H, N, O, S and halogens that lie over 1.2 Å from the starting places that they best match: 1 Si (up to 2.4 Å). Still whole: 0 of the 6 HF. New bonds among the surface's own atoms: 2 Si–N. New bonds to the starting surface's terminal groups aren't counted, though those can take part. Formed, and still on the surface: 3 NH₃ (1 bonded to an atom of the surface).", "r²SCAN+rVV10": -1.8, "RPBE": -1.24, "rev-vdW-DF2": -1.6, "HSE06": -1.54}, {"member": "6.9 per nm²", "note": "Back bonds broken in the cell: 8 (6 of them to the starting surface's bridging OH, NHₓ or F). Added atoms that lie beneath a neighbour, other than H on N, O or a halogen: 1. Atoms other than H, N, O, S and halogens that lie over 1.2 Å from the starting places that they best match: 1 Si (up to 2.6 Å). Still whole: 0 of the 8 HF. New bonds among the surface's own atoms: 2 Si–N. New bonds to the starting surface's terminal groups aren't counted, though those can take part. Formed, and still on the surface: 2 NH₃ and 1 NH₄⁺.", "r²SCAN+rVV10": -1.68, "RPBE": -1.15, "rev-vdW-DF2": -1.5, "HSE06": -1.43}], "agreement": {"margin": 0.03, "all methods": {"on_each_member's_sign": {"agree": 5, "disagree": 0}, "on_each_pair's_order": {"agree": 10, "disagree": 0}}, "RPBE against r²SCAN+rVV10": {"on_each_member's_sign": {"agree": 5, "disagree": 0}, "on_each_pair's_order": {"agree": 10, "disagree": 0}, "mean_difference": 0.622, "mean_absolute_difference_as_percent_of_the_mean_size": 31.4, "mean_absolute_difference_in_changes_between_members_as_percent_of_their_mean_size": 31.0}, "rev-vdW-DF2 against r²SCAN+rVV10": {"on_each_member's_sign": {"agree": 5, "disagree": 0}, "on_each_pair's_order": {"agree": 10, "disagree": 0}, "mean_difference": 0.238, "mean_absolute_difference_as_percent_of_the_mean_size": 12.0, "mean_absolute_difference_in_changes_between_members_as_percent_of_their_mean_size": 21.4}, "HSE06 against r²SCAN+rVV10": {"on_each_member's_sign": {"agree": 5, "disagree": 0}, "on_each_pair's_order": {"agree": 10, "disagree": 0}, "mean_difference": 0.256, "mean_absolute_difference_as_percent_of_the_mean_size": 12.9, "mean_absolute_difference_in_changes_between_members_as_percent_of_their_mean_size": 7.1}}}, {"quantity": "the rise of the vacuum level over the slab's inside, in eV", "methods_and_checks": ["r²SCAN+rVV10, on the lowest structures that a search on learned potentials and DFT's relaxations found. A mean or a change counts from the starting surface. RPBE, rev-vdW-DF2 and HSE06 are single points on the r²SCAN+rVV10 structures and lattice, and of those only rev-vdW-DF2 has dispersion. The cell keeps the untreated lattice, so a modified layer can be strained. Energies have no zero-point, thermal or spin–orbit terms, and none is a barrier. These values haven't been checked against measurements. The starting surface is a rearranged form, which a search with nothing added found below the surface as it was first made. A rebuilt layer's shift of levels depends on the structure that its search ended in, which all the methods share. In 76 such layers a second search moved it by a mean 22% (0.24 eV) in r²SCAN+rVV10, and by up to 2 eV, with a change of sign. It moved 78 plain overlayers' shifts by a mean 4%, and seven of those by 0.05 to 0.5 eV."], "members": [{"member": "0.9 per nm²", "r²SCAN+rVV10": 0.21, "RPBE": 0.2, "rev-vdW-DF2": 0.2, "HSE06": 0.22}, {"member": "1.7 per nm²", "r²SCAN+rVV10": 0.29, "RPBE": 0.28, "rev-vdW-DF2": 0.27, "HSE06": 0.32}, {"member": "3.4 per nm²", "r²SCAN+rVV10": 0.74, "RPBE": 0.71, "rev-vdW-DF2": 0.71, "HSE06": 0.79}, {"member": "5.2 per nm²", "r²SCAN+rVV10": 0.35, "RPBE": 0.32, "rev-vdW-DF2": 0.32, "HSE06": 0.39}, {"member": "6.9 per nm²", "r²SCAN+rVV10": 0.67, "RPBE": 0.65, "rev-vdW-DF2": 0.64, "HSE06": 0.72}], "agreement": {"margin": 0.03, "all methods": {"on_each_member's_sign": {"agree": 5, "disagree": 0}, "on_each_pair's_order": {"agree": 10, "disagree": 0}}, "RPBE against r²SCAN+rVV10": {"on_each_member's_sign": {"agree": 5, "disagree": 0}, "on_each_pair's_order": {"agree": 10, "disagree": 0}, "mean_difference": -0.02, "mean_absolute_difference_as_percent_of_the_mean_size": 4.4, "mean_absolute_difference_in_changes_between_members_as_percent_of_their_mean_size": 4.2}, "rev-vdW-DF2 against r²SCAN+rVV10": {"on_each_member's_sign": {"agree": 5, "disagree": 0}, "on_each_pair's_order": {"agree": 10, "disagree": 0}, "mean_difference": -0.024, "mean_absolute_difference_as_percent_of_the_mean_size": 5.3, "mean_absolute_difference_in_changes_between_members_as_percent_of_their_mean_size": 3.5}, "HSE06 against r²SCAN+rVV10": {"on_each_member's_sign": {"agree": 5, "disagree": 0}, "on_each_pair's_order": {"agree": 10, "disagree": 0}, "mean_difference": 0.036, "mean_absolute_difference_as_percent_of_the_mean_size": 8.0, "mean_absolute_difference_in_changes_between_members_as_percent_of_their_mean_size": 6.9}}}, {"quantity": "the energy to take off NH₃(g), in eV", "methods_and_checks": ["r²SCAN+rVV10. Each value is one local removal from the lowest structure that a search found, with ligands from within 5 Å. What stays behind was only relaxed, so a value is an upper bound, and can jump by several eV between members with the atom that was within reach and how well its hole heals. All the methods share those structures, so their agreement doesn't make such a jump a trend in etching. None has been checked against a measurement. RPBE, rev-vdW-DF2 and HSE06 are single points on the r²SCAN+rVV10 structures and lattice, and of those only rev-vdW-DF2 has dispersion. The cell keeps the untreated lattice, so a modified layer can be strained. Energies have no zero-point, thermal or spin–orbit terms, and none is a barrier."], "members": [{"member": "0.9 per nm²", "note": "Bonds cut: 1 N–H and 1 Si–N. It had 2 of its 3 ligands, and took 1 from other atoms. With the rest in its lowest known form it would be 1.11 eV in r²SCAN+rVV10.", "r²SCAN+rVV10": 2.49, "RPBE": 1.59, "rev-vdW-DF2": 2.26, "HSE06": 2.17}, {"member": "1.7 per nm²", "note": "Bonds cut: 1 Si–N and 1 N–H. It had 2 of its 3 ligands, and took 1 from other atoms.", "r²SCAN+rVV10": 1.84, "RPBE": 1.15, "rev-vdW-DF2": 1.6, "HSE06": 1.7}, {"member": "3.4 per nm²", "note": "Bonds cut: none. It had 3 of its 3 ligands already.", "r²SCAN+rVV10": 0.43, "RPBE": 0.04, "rev-vdW-DF2": 0.41, "HSE06": 0.19}, {"member": "5.2 per nm²", "note": "Bonds cut: none. It had 3 of its 3 ligands already.", "r²SCAN+rVV10": 0.59, "RPBE": 0.04, "rev-vdW-DF2": 0.49, "HSE06": 0.3}, {"member": "6.9 per nm²", "note": "Bonds cut: none. It had 3 of its 3 ligands already.", "r²SCAN+rVV10": 0.61, "RPBE": 0.15, "rev-vdW-DF2": 0.58, "HSE06": 0.34}], "agreement": {"margin": 0.03, "all methods": {"on_each_member's_sign": {"agree": 5, "disagree": 0}, "on_each_pair's_order": {"agree": 8, "disagree": 0, "too_close_to_tell": 2}}, "RPBE against r²SCAN+rVV10": {"on_each_member's_sign": {"agree": 5, "disagree": 0}, "on_each_pair's_order": {"agree": 8, "disagree": 0, "too_close_to_tell": 2}, "mean_difference": -0.598, "mean_absolute_difference_as_percent_of_the_mean_size": 50.2, "mean_absolute_difference_in_changes_between_members_as_percent_of_their_mean_size": 23.3}, "rev-vdW-DF2 against r²SCAN+rVV10": {"on_each_member's_sign": {"agree": 5, "disagree": 0}, "on_each_pair's_order": {"agree": 9, "disagree": 0, "too_close_to_tell": 1}, "mean_difference": -0.124, "mean_absolute_difference_as_percent_of_the_mean_size": 10.4, "mean_absolute_difference_in_changes_between_members_as_percent_of_their_mean_size": 11.9}, "HSE06 against r²SCAN+rVV10": {"on_each_member's_sign": {"agree": 5, "disagree": 0}, "on_each_pair's_order": {"agree": 9, "disagree": 0, "too_close_to_tell": 1}, "mean_difference": -0.252, "mean_absolute_difference_as_percent_of_the_mean_size": 21.1, "mean_absolute_difference_in_changes_between_members_as_percent_of_their_mean_size": 7.6}}}, {"quantity": "the energy to take off SiF₄(g), in eV", "methods_and_checks": ["r²SCAN+rVV10. Each value is one local removal from the lowest structure that a search found, with ligands from within 5 Å. What stays behind was only relaxed, so a value is an upper bound, and can jump by several eV between members with the atom that was within reach and how well its hole heals. All the methods share those structures, so their agreement doesn't make such a jump a trend in etching. None has been checked against a measurement. RPBE, rev-vdW-DF2 and HSE06 are single points on the r²SCAN+rVV10 structures and lattice, and of those only rev-vdW-DF2 has dispersion. The cell keeps the untreated lattice, so a modified layer can be strained. Energies have no zero-point, thermal or spin–orbit terms, and none is a barrier."], "members": [{"member": "5.2 per nm²", "note": "Bonds cut: 2 Si–N and 2 Si–F. It had 2 of its 4 ligands, and took 2 from other atoms.", "r²SCAN+rVV10": 3.73, "RPBE": 2.55, "rev-vdW-DF2": 3.39, "HSE06": 3.1}, {"member": "6.9 per nm²", "note": "Bonds cut: 2 Si–N and 1 Si–F. It had 3 of its 4 ligands, and took 1 from other atoms. With the rest in its lowest known form it would be 2.02 eV in r²SCAN+rVV10.", "r²SCAN+rVV10": 4.28, "RPBE": 2.31, "rev-vdW-DF2": 3.85, "HSE06": 3.5}], "agreement": {"margin": 0.03, "all methods": {"on_each_member's_sign": {"agree": 2, "disagree": 0}, "on_each_pair's_order": {"agree": 0, "disagree": 1}}, "RPBE against r²SCAN+rVV10": {"on_each_member's_sign": {"agree": 2, "disagree": 0}, "on_each_pair's_order": {"agree": 0, "disagree": 1}, "mean_difference": -1.58, "mean_absolute_difference_as_percent_of_the_mean_size": 39.3, "mean_absolute_difference_in_changes_between_members_as_percent_of_their_mean_size": 143.6}, "rev-vdW-DF2 against r²SCAN+rVV10": {"on_each_member's_sign": {"agree": 2, "disagree": 0}, "on_each_pair's_order": {"agree": 1, "disagree": 0}, "mean_difference": -0.385, "mean_absolute_difference_as_percent_of_the_mean_size": 9.6, "mean_absolute_difference_in_changes_between_members_as_percent_of_their_mean_size": 16.4}, "HSE06 against r²SCAN+rVV10": {"on_each_member's_sign": {"agree": 2, "disagree": 0}, "on_each_pair's_order": {"agree": 1, "disagree": 0}, "mean_difference": -0.705, "mean_absolute_difference_as_percent_of_the_mean_size": 17.6, "mean_absolute_difference_in_changes_between_members_as_percent_of_their_mean_size": 27.3}}}]}